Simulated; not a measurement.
{"material": "I-43d Cu₁₅Si₄(100) on Fm-3m BaS(100)", "family": "metals on semiconductors and insulators", "design": {"substrate": "BaS", "film": "Cu15Si4", "fit": 1}, "method": "One abrupt interface between two stoichiometric slabs in vacuum, at 0 K, with the film strained to the substrate. Indices are on the axes of each space group's standard setting. Each crystal was relaxed beforehand in r²SCAN+rVV10 in VASP. The learned potential PET-MAD ranked its faces and endings, and with D3 chose the arrangement, and but for magnetic metals and some other magnets set the film's thinning and inner displacements and each slab's far face, which DFT holds as they are. r²SCAN+rVV10 in our DFT code (PAW, 480 eV, dipole correction) relaxed up to 6 Å on each side of the interface, and the same atoms of each slab alone, for up to three pairs of endings. The values are those of the pair with the highest work of separation less the cost of its two cuts, which is the potential's less what the bare slabs gain in DFT. Band edges are those of the unstrained bulk crystals in HSE06, plus any spin–orbit shift from r²SCAN in VASP, lined up by the atoms' potentials in each slab's middle, and followed to the interface along any field there.", "check_against_measurements": {"summary": "The barriers were compared with published measurements on 249 pairs, whatever face was measured and with a pair's two barriers related by its measured gap, and were 0.45 eV off for electrons and 0.53 for holes (root mean square), with the largest misses on wide gaps. Their differences between two substrates under one metal beat predicting none, though for electrons only narrowly without the gaps of over 5 eV, but those between two metals on one substrate didn't: they were 0.44 eV off against 0.38, though 70% of those measured at 0.2 eV or more had the right sign. The works were compared with those of 62 pairs, mostly from liquid drops on ceramics or glass and then raised by 28% (the median by which the solid metals' calculated surface energies exceed their liquids' measured surface tensions), and were 0.76 J/m² too high on average, most of all on nitrides, SiC and diamond, and their differences were worse than predicting none (1.04 against 0.54 J/m²). The dipole is unchecked. Where two metals' barriers were calculated to differ by 0.65 eV or more, the measured difference was typically a third of that, so a ranking of metals is the calculation's, and may not hold in real contacts. The 25 electron barriers that were calculated at 0.6 eV or less, with 1.5 eV or more for holes, were 0.5 eV too low on average. About a fifth of the library was added after this comparison: most of its magnets, ordered alloys and semimetals, every crystal of over 24 atoms, and those with Pr, Nd or a noble gas. Eleven electron barriers with those metals, seven of them Cr's, were then 0.77 eV off, or 0.43 without Cr on BN, which was 2.2 eV too low. Three more were stopped unfinished.", "properties": {"electron barrier": {"bar": "missed, with an error in a change of substrate of 0.63 eV, against a bar of 0.40 and 1.31 for predicting no change", "least_change_taken_as_resolved": "0.65 eV"}, "hole barrier": {"bar": "missed, with an error in a change of substrate of 0.80 eV, against a bar of 0.40 and 1.71 for predicting no change", "least_change_taken_as_resolved": "0.8 eV"}}, "failed": {"a barrier's change between two metals on one substrate": "an error of 0.44 eV, against a bar of 0.40 and 0.38 for predicting no change", "work of separation": "an error in a change of 1.04 J/m², against a bar of 0.45 and 0.54 for predicting no change"}}, "known_limit": "Against measurements of liquid metals on crystals with a gap, this method's works of separation did worse than predicting no change. They are those of ideal, clean faces, and can be many times the measured ones, above all on diamond, SiC and nitrides. Our DFT code often warns that a k-mesh, which is shifted off Γ, lacks the crystal's symmetry. For 107 bulk crystals with that warning, the HSE06 gaps were within 0.1 eV of VASP's. Its effect on the slabs is untested.", "warnings": ["Only those faces of Cu₁₅Si₄ that have small cells were tried, so it may have one of lower energy.", "Nothing tests how far the two crystals would react in time, or whether this interface could be grown. Other faces, endings or oxygen contents can give very different values."], "caution": "Some of these results are doubtful; see the notes after them.", "substrate": {"formula": "BaS", "space_group": "Fm-3m", "lattice_lengths_A": [6.388, 6.388, 6.388], "face": "(100)", "cells_in_the_ending": 1, "outer_planes_before_relaxing": "BaS, BaS at 3.2 Å", "on_the_relaxed_bare_face": "each element's outermost atom lies at a depth of 0.0 Å for Ba and 0.0 Å for S", "hse06_gap_eV": 3.07, "r2scan_rvv10_gap_without_spin_orbit_coupling_eV": 2.5, "spin_orbit_coupling_included": true, "bare_ionisation_energy_eV": 4.93, "bare_electron_affinity_eV": 1.86}, "film": {"formula": "Cu15Si4", "space_group": "I-43d", "lattice_lengths_A": [9.591, 9.591, 9.591], "face": "(100)", "cells_in_the_ending": 1, "outer_planes_before_relaxing": "Cu, Cu₂Si₂ at 0.4 Å, Cu₄ at 1.0 Å, Cu₃ at 1.3 Å (the cut goes through a plane of Cu₂, and leaves it partly filled, with Cu)", "on_the_relaxed_bare_face": "each element's outermost atom lies at a depth of 0.0 Å for Cu and 0.1 Å for Si", "note": "The lattice lengths are the unstrained crystal's, and the bare levels the strained film's.", "bare_work_function_eV": 4.7}, "fit": "2 cells of Cu₁₅Si₄(100) on 9 of BaS(100), with [01-1] along [011], in 183.6 Å² and 298 atoms; the film is strained by −0.1% and −0.1% in the plane and +0.2% along its normal", "values": {"electron_barrier_eV": 0.67, "hole_barrier_eV": 2.39, "work_of_separation_J_per_m2": 0.98, "shortest_distance_across_A": 2.25, "interface_dipole_eV": 2.16}, "standard_errors": {"electron_barrier_eV": 0.02, "hole_barrier_eV": 0.02, "interface_dipole_eV": 0.03, "shortest_distance_across_A": 0.02}, "definitions": {"electron_barrier_eV": "The substrate's conduction edge less the Fermi level.", "hole_barrier_eV": "The Fermi level less the substrate's valence edge.", "work_of_separation_J_per_m2": "The energy to part the interface into two relaxed slabs, with the film still strained.", "shortest_distance_across_A": "The shortest distance between an atom of the substrate and one of the film.", "interface_dipole_eV": "How far joining raises the film's levels against the substrate's, from where a common vacuum level puts them.", "standard_errors": "Rough allowances for tied endings, a field in a slab, charge in r²SCAN's bands or a semimetal's gap on the k-mesh. They aren't statistical, and leave out the method's own error."}, "search": ["the learned potential PET-MAD, with D3's dispersion, relaxed 30 placings of 3 pairs of endings, and has a work of separation of 1.13 J/m² for this one", "BaS ends, before relaxing and in one cell of its face, in BaS, BaS at 3.2 Å", "Cu₁₅Si₄ ends, before relaxing and in one cell of its face, in Cu, Cu₂Si₂ at 0.4 Å, Cu₄ at 1.0 Å, Cu₃ at 1.3 Å (the cut goes through a plane of Cu₂, and leaves it partly filled, with Cu)"], "other_endings": ["in the same DFT with Cu₁₅Si₄ ending in Cu₂Si₂, Cu₄ at 0.6 Å, Cu₃ at 0.9 Å, Cu₂ at 1.2 Å, which ranks 0.00 J/m² behind: electron barrier 0.63 eV, hole barrier 2.43 eV, dipole +2.23 eV and work of separation 0.98 J/m², with a bare work function of 4.73 eV for Cu₁₅Si₄ and Cu–S nearest across (its joined cell's furthest atom, of Cu, moved 1.96 Å; less sure, for a rearranged joined cell)", "in the same DFT with Cu₁₅Si₄ ending in Cu₂, Cu₂Si₂ at 0.4 Å, Cu₄ at 1.0 Å, Cu₃ at 1.3 Å, which ranks 0.05 J/m² behind: electron barrier 0.87 eV, hole barrier 2.19 eV, dipole +1.95 eV and work of separation 0.94 J/m², with a bare work function of 4.69 eV for Cu₁₅Si₄ and Cu–S nearest across (its joined cell's furthest atom, of Cu, moved 1.52 Å; less sure, for a rearranged joined cell)", "another pair of endings ties with the first, in this ranking or in the potential's alone, so its values could have come first"], "bonding": "shortest distance across 2.25 Å (Cu–S, the film's atom first); contacts within 1.17 times their covalent radii and 0.7 Å of both atoms' shortest: Cu–S 5.4 per nm² at 2.25–2.45 Å, Cu–Ba 8.7 per nm² at 2.98–3.90 Å, Si–Ba 3.3 per nm² at 3.22–3.69 Å", "structure": {"cell_A": [[13.551, 0.0, 0.0], [0.0, 13.551, 0.0], [0.0, 0.0, 43.2]], "symbols": "Ba S Ba S Ba S Ba S Ba S Ba S Ba S Ba S Ba S Ba S Ba S Ba S Ba S Ba S Ba S Ba S Ba S Ba S Ba S Ba S Ba S Ba S Ba S Ba S Ba S Ba S Ba S Ba S Ba S Ba S Ba S Ba S Ba S Ba S Ba S Ba S Ba S Ba S Ba S Ba S Ba S Ba S Ba S Ba S Ba S Ba S Ba S Ba S Ba S Ba S Ba S Ba S Ba S Ba S Cu Cu Cu Si Si Cu Cu Cu Cu Cu Cu Cu Cu Cu Si Si Cu Cu Cu Cu Cu Cu Si Si Cu Cu Cu Cu Cu Cu Cu Cu Cu Si Si Cu Cu Cu Cu Cu Cu Si Si Cu Cu Cu Cu Cu Cu Cu Cu Cu Si Si Cu Cu Cu Cu Cu Cu Si Si Cu Cu Cu Cu Cu Cu Cu Cu Cu Si Si Cu Cu Cu Cu Cu Cu Si Si Cu Cu Cu Cu Cu Cu Cu Cu Cu Si Si Cu Cu Cu Cu Cu Cu Si Si Cu Cu Cu Cu Cu Cu Cu Cu Cu Si Si Cu Cu Cu Cu Cu Cu Si Si Cu Cu Cu Cu Cu Cu Cu Cu Cu Si Si Cu Cu Cu Cu Cu Cu Si Si Cu Cu Cu Cu Cu Cu Cu Cu Cu Si Si Cu Cu Cu Cu Cu Cu Si Si Cu Cu Cu Cu Cu Cu Cu Cu Cu Si Si Cu Cu Cu Cu Cu Cu Si Si Cu Cu Cu Cu Cu Cu Cu Cu Cu Si Si Cu Cu Cu", "substrate_atoms": 108, "positions_from_the_learned_potential_A": [[2.26, 2.26, 6.89], [0.0, 0.0, 6.89], [0.0, 0.0, 10.03], [2.26, 2.26, 10.02], [2.26, 2.26, 13.24], [0.0, 0.0, 13.24], [0.0, 0.0, 16.43], [2.26, 2.26, 16.43], [2.23, 2.25, 19.6], [13.53, 0.03, 19.68], [0.04, 13.52, 23.05], [2.07, 2.3, 22.59], [2.26, 6.78, 6.89], [0.0, 4.52, 6.89], [0.0, 4.52, 10.03], [2.26, 6.78, 10.02], [2.26, 6.78, 13.24], [-0.0, 4.52, 13.24], [-0.0, 4.52, 16.43], [2.26, 6.78, 16.43], [2.25, 6.78, 19.7], [13.51, 4.51, 19.71], [13.48, 4.57, 23.04], [2.21, 6.8, 23.1], [2.26, 11.29, 6.89], [0.0, 9.04, 6.89], [0.0, 9.04, 10.03], [2.26, 11.3, 10.02], [2.26, 11.29, 13.24], [-0.0, 9.03, 13.24], [-0.0, 9.03, 16.43], [2.26, 11.29, 16.43], [2.26, 11.3, 19.61], [0.01, 9.02, 19.64], [0.02, 9.07, 22.84], [2.44, 11.31, 22.63], [6.78, 2.26, 6.89], [4.52, 0.0, 6.89], [4.52, 0.0, 10.03], [6.78, 2.26, 10.02], [6.78, 2.26, 13.24], [4.52, -0.0, 13.24], [4.52, -0.0, 16.43], [6.78, 2.26, 16.43], [6.77, 2.26, 19.63], [4.56, 13.53, 19.64], [4.57, 0.01, 22.82], [6.74, 2.23, 22.74], [6.78, 6.78, 6.89], [4.52, 4.52, 6.89], [4.52, 4.52, 10.03], [6.78, 6.78, 10.02], [6.78, 6.78, 13.24], [4.52, 4.52, 13.24], [4.52, 4.52, 16.43], [6.78, 6.78, 16.43], [6.76, 6.76, 19.56], [4.49, 4.53, 19.63], [4.49, 4.57, 22.8], [6.83, 6.84, 22.58], [6.78, 11.29, 6.89], [4.52, 9.04, 6.89], [4.52, 9.04, 10.03], [6.78, 11.3, 10.02], [6.78, 11.29, 13.24], [4.52, 9.03, 13.24], [4.52, 9.03, 16.43], [6.78, 11.29, 16.43], [6.76, 11.27, 19.62], [4.53, 9.03, 19.69], [4.53, 9.0, 23.05], [6.9, 11.05, 23.35], [11.3, 2.26, 6.89], [9.04, 0.0, 6.89], [9.04, 0.0, 10.03], [11.29, 2.26, 10.02], [11.29, 2.26, 13.24], [9.03, -0.0, 13.24], [9.03, -0.0, 16.43], [11.29, 2.26, 16.43], [11.3, 2.23, 19.63], [9.02, 0.0, 19.72], [8.96, 13.48, 22.97], [11.14, 2.18, 23.66], [11.3, 6.78, 6.89], [9.04, 4.52, 6.89], [9.04, 4.52, 10.03], [11.29, 6.78, 10.02], [11.29, 6.78, 13.24], [9.03, 4.52, 13.24], [9.03, 4.52, 16.43], [11.29, 6.78, 16.43], [11.32, 6.74, 19.58], [9.07, 4.48, 19.65], [9.04, 4.48, 22.87], [11.27, 6.75, 22.7], [11.3, 11.29, 6.89], [9.04, 9.04, 6.89], [9.04, 9.04, 10.03], [11.29, 11.3, 10.02], [11.29, 11.29, 13.24], [9.03, 9.03, 13.24], [9.03, 9.03, 16.43], [11.29, 11.29, 16.43], [11.33, 11.34, 19.59], [9.03, 9.06, 19.48], [9.16, 8.95, 22.47], [11.28, 11.4, 22.62], [4.38, 0.97, 36.31], [1.97, 1.58, 36.16], [2.05, 12.38, 36.16], [13.17, 2.0, 36.16], [4.46, 12.19, 36.11], [13.33, 4.27, 35.71], [4.27, 9.85, 35.84], [1.63, 9.53, 35.44], [9.13, 11.3, 35.42], [8.91, 0.27, 35.44], [13.18, 6.78, 35.42], [11.42, 0.59, 35.27], [11.5, 11.64, 35.03], [12.8, 9.28, 35.19], [0.34, 11.45, 34.73], [10.44, 9.38, 34.75], [3.15, 0.08, 34.45], [0.42, 0.26, 34.83], [2.95, 11.21, 34.22], [1.15, 2.74, 34.19], [5.25, 11.92, 33.8], [12.34, 2.36, 33.81], [3.15, 8.73, 33.85], [7.7, 12.21, 33.83], [10.05, 13.12, 33.44], [0.8, 7.84, 33.5], [12.54, 12.9, 33.1], [11.85, 7.88, 33.26], [12.2, 10.36, 33.07], [1.19, 10.18, 32.86], [9.63, 10.77, 32.9], [2.75, 1.55, 32.62], [1.38, 12.69, 32.77], [0.34, 1.38, 32.29], [3.7, 12.74, 32.23], [4.05, 10.26, 32.19], [13.55, 3.9, 32.22], [11.32, 1.11, 31.87], [6.28, 13.06, 31.85], [2.17, 8.39, 31.52], [8.63, 12.51, 31.5], [13.26, 8.76, 31.45], [11.07, 12.14, 31.41], [13.36, 11.13, 31.04], [10.98, 9.8, 31.04], [1.69, 2.84, 30.8], [2.33, 11.32, 30.8], [2.01, 0.3, 30.67], [13.02, 13.53, 30.55], [4.54, 0.63, 30.55], [4.74, 11.6, 30.27], [12.83, 2.5, 30.29], [0.29, 4.81, 29.94], [3.69, 9.36, 29.87], [10.16, 0.15, 29.82], [0.73, 7.2, 29.83], [9.57, 11.31, 29.38], [1.22, 9.56, 29.54], [11.97, 11.95, 29.1], [12.35, 9.13, 29.15], [3.1, 1.94, 29.19], [0.92, 12.18, 29.14], [3.2, 13.16, 28.6], [0.76, 0.9, 28.61], [5.66, 12.99, 28.49], [11.92, 1.11, 28.32], [12.11, 3.6, 28.18], [1.05, 3.34, 28.33], [2.82, 10.77, 28.13], [2.71, 8.17, 27.8], [7.91, 12.46, 27.79], [0.33, 8.19, 27.62], [10.39, 12.88, 27.46], [10.98, 10.49, 27.43], [0.06, 10.65, 27.67], [4.7, 1.28, 27.25], [12.72, 12.88, 26.76], [2.26, 1.77, 26.99], [2.61, 11.45, 24.89], [13.43, 1.84, 26.49], [4.26, 12.08, 26.61], [13.45, 4.24, 26.25], [4.14, 9.69, 26.32], [9.22, 11.56, 25.9], [1.65, 9.38, 25.99], [8.65, 0.41, 26.05], [13.23, 6.71, 25.97], [11.11, 0.81, 25.68], [11.55, 11.39, 24.91], [12.65, 9.23, 25.84], [0.3, 11.24, 25.42], [10.27, 9.4, 25.49], [3.28, 0.28, 25.49], [1.61, 12.63, 26.82], [1.66, 2.32, 24.79], [11.15, 7.75, 36.31], [8.75, 8.35, 36.16], [8.82, 5.61, 36.16], [6.39, 8.77, 36.16], [11.23, 5.42, 36.11], [6.56, 11.05, 35.71], [11.05, 3.07, 35.84], [8.41, 2.76, 35.44], [2.35, 4.53, 35.42], [2.14, 7.05, 35.44], [6.41, 13.55, 35.42], [4.64, 7.36, 35.27], [4.72, 4.86, 35.03], [6.02, 2.51, 35.19], [7.11, 4.67, 34.73], [3.66, 2.6, 34.75], [9.93, 6.86, 34.45], [7.19, 7.04, 34.83], [9.73, 4.43, 34.22], [7.92, 9.52, 34.19], [12.03, 5.15, 33.8], [5.56, 9.14, 33.81], [9.92, 1.96, 33.85], [0.93, 5.43, 33.83], [3.27, 6.34, 33.44], [7.58, 1.06, 33.5], [5.76, 6.13, 33.1], [5.07, 1.1, 33.26], [5.42, 3.59, 33.07], [7.97, 3.41, 32.86], [2.86, 4.0, 32.9], [9.52, 8.33, 32.62], [8.15, 5.91, 32.77], [7.11, 8.15, 32.29], [10.47, 5.97, 32.23], [10.82, 3.48, 32.19], [6.78, 10.67, 32.22], [4.55, 7.89, 31.87], [13.06, 6.28, 31.85], [8.95, 1.62, 31.52], [1.86, 5.74, 31.5], [6.49, 1.98, 31.45], [4.3, 5.37, 31.41], [6.58, 4.36, 31.04], [4.21, 3.02, 31.04], [8.46, 9.61, 30.8], [9.1, 4.54, 30.8], [8.78, 7.08, 30.67], [6.25, 6.76, 30.55], [11.32, 7.4, 30.55], [11.48, 4.84, 30.28], [6.02, 9.29, 30.36], [7.13, 11.52, 29.88], [10.49, 2.59, 29.9], [3.36, 6.95, 29.84], [7.51, 0.43, 29.79], [2.77, 4.62, 29.53], [8.01, 2.84, 29.47], [5.22, 5.16, 29.09], [5.65, 2.32, 29.24], [9.9, 8.81, 29.03], [7.7, 5.39, 29.09], [9.84, 6.43, 28.55], [7.6, 7.91, 28.72], [12.45, 6.24, 28.52], [5.12, 7.92, 28.44], [5.66, 10.46, 28.18], [8.23, 10.03, 27.65], [9.67, 4.07, 28.11], [9.59, 1.62, 27.9], [1.24, 5.88, 27.76], [7.14, 1.43, 27.55], [3.57, 5.94, 27.56], [3.98, 3.53, 27.76], [6.62, 3.78, 27.56], [11.2, 7.92, 27.22], [6.63, 6.24, 27.14], [8.75, 7.79, 26.44], [9.09, 5.43, 26.1], [6.42, 8.68, 26.56], [11.32, 5.43, 26.62], [6.32, 11.11, 25.87], [11.02, 3.22, 25.91], [2.34, 4.4, 26.09], [8.52, 2.92, 26.12], [2.18, 6.86, 25.46], [6.22, 13.49, 25.98], [4.59, 7.31, 25.99], [4.86, 4.82, 25.91], [6.26, 2.38, 25.07], [7.07, 4.63, 25.4], [3.91, 2.65, 25.48], [10.93, 7.14, 24.91], [6.96, 6.93, 24.81], [7.93, 9.63, 25.04]], "relaxed_positions_A": [[2.26, 2.26, 6.89], [0.0, 0.0, 6.89], [0.0, 0.0, 10.03], [2.26, 2.26, 10.02], [2.26, 2.26, 13.24], [0.0, 0.0, 13.24], [0.0, 0.0, 16.43], [2.26, 2.26, 16.43], [2.23, 2.25, 19.59], [13.53, 0.02, 19.65], [0.03, 13.54, 23.03], [2.05, 2.31, 22.59], [2.26, 6.78, 6.89], [0.0, 4.52, 6.89], [0.0, 4.52, 10.03], [2.26, 6.78, 10.02], [2.26, 6.78, 13.24], [0.0, 4.52, 13.24], [0.0, 4.52, 16.43], [2.26, 6.78, 16.43], [2.25, 6.78, 19.71], [13.52, 4.51, 19.7], [13.48, 4.57, 23.07], [2.2, 6.8, 23.11], [2.26, 11.29, 6.89], [0.0, 9.04, 6.89], [0.0, 9.04, 10.03], [2.26, 11.3, 10.02], [2.26, 11.29, 13.24], [0.0, 9.03, 13.24], [0.0, 9.03, 16.43], [2.26, 11.29, 16.43], [2.27, 11.29, 19.59], [0.0, 9.02, 19.63], [0.02, 9.08, 22.83], [2.43, 11.31, 22.59], [6.78, 2.26, 6.89], [4.52, 0.0, 6.89], [4.52, 0.0, 10.03], [6.78, 2.26, 10.02], [6.78, 2.26, 13.24], [4.52, 0.0, 13.24], [4.52, 0.0, 16.43], [6.78, 2.26, 16.43], [6.78, 2.26, 19.62], [4.55, 13.54, 19.62], [4.57, 0.0, 22.79], [6.74, 2.21, 22.73], [6.78, 6.78, 6.89], [4.52, 4.52, 6.89], [4.52, 4.52, 10.03], [6.78, 6.78, 10.02], [6.78, 6.78, 13.24], [4.52, 4.52, 13.24], [4.52, 4.52, 16.43], [6.78, 6.78, 16.43], [6.76, 6.76, 19.56], [4.49, 4.52, 19.61], [4.49, 4.58, 22.79], [6.81, 6.83, 22.58], [6.78, 11.29, 6.89], [4.52, 9.04, 6.89], [4.52, 9.04, 10.03], [6.78, 11.3, 10.02], [6.78, 11.29, 13.24], [4.52, 9.03, 13.24], [4.52, 9.03, 16.43], [6.78, 11.29, 16.43], [6.76, 11.26, 19.66], [4.51, 9.01, 19.66], [4.56, 9.02, 23.04], [6.94, 11.02, 23.07], [11.3, 2.26, 6.89], [9.04, 0.0, 6.89], [9.04, 0.0, 10.03], [11.29, 2.26, 10.02], [11.29, 2.26, 13.24], [9.03, 0.0, 13.24], [9.03, 0.0, 16.43], [11.29, 2.26, 16.43], [11.3, 2.23, 19.63], [9.02, 0.01, 19.69], [8.95, 13.47, 22.96], [11.15, 2.17, 23.66], [11.3, 6.78, 6.89], [9.04, 4.52, 6.89], [9.04, 4.52, 10.03], [11.29, 6.78, 10.02], [11.29, 6.78, 13.24], [9.03, 4.52, 13.24], [9.03, 4.52, 16.43], [11.29, 6.78, 16.43], [11.32, 6.74, 19.57], [9.07, 4.48, 19.64], [9.05, 4.49, 22.88], [11.28, 6.74, 22.69], [11.3, 11.29, 6.89], [9.04, 9.04, 6.89], [9.04, 9.04, 10.03], [11.29, 11.3, 10.02], [11.29, 11.29, 13.24], [9.03, 9.03, 13.24], [9.03, 9.03, 16.43], [11.29, 11.29, 16.43], [11.32, 11.33, 19.57], [9.04, 9.04, 19.45], [9.18, 8.95, 22.44], [11.28, 11.43, 22.6], [4.38, 0.96, 36.35], [1.98, 1.57, 36.2], [2.05, 12.37, 36.2], [13.17, 1.99, 36.19], [4.46, 12.18, 36.15], [13.34, 4.26, 35.75], [4.27, 9.84, 35.87], [1.63, 9.52, 35.48], [9.13, 11.29, 35.46], [8.92, 0.26, 35.48], [13.19, 6.77, 35.46], [11.42, 0.58, 35.31], [11.5, 11.63, 35.07], [12.8, 9.27, 35.23], [0.34, 11.44, 34.77], [10.44, 9.37, 34.79], [3.16, 0.07, 34.49], [0.42, 0.25, 34.87], [2.96, 11.2, 34.25], [1.15, 2.74, 34.23], [5.26, 11.91, 33.84], [12.34, 2.35, 33.85], [3.15, 8.72, 33.89], [7.71, 12.2, 33.86], [10.05, 13.11, 33.48], [0.8, 7.83, 33.54], [12.54, 12.89, 33.14], [11.85, 7.87, 33.3], [12.2, 10.35, 33.11], [1.19, 10.17, 32.9], [9.64, 10.76, 32.94], [2.75, 1.55, 32.66], [1.38, 12.68, 32.81], [0.34, 1.37, 32.32], [3.7, 12.74, 32.27], [4.05, 10.25, 32.23], [13.55, 3.89, 32.26], [11.32, 1.1, 31.91], [6.29, 13.05, 31.89], [2.18, 8.38, 31.55], [8.64, 12.5, 31.54], [13.26, 8.75, 31.49], [11.08, 12.13, 31.45], [13.36, 11.12, 31.08], [10.99, 9.79, 31.08], [1.69, 2.83, 30.84], [2.33, 11.31, 30.84], [2.01, 0.29, 30.71], [13.03, 13.52, 30.59], [4.55, 0.62, 30.59], [4.75, 11.62, 30.34], [12.84, 2.5, 30.32], [0.29, 4.8, 29.97], [3.71, 9.34, 29.92], [10.13, 0.14, 29.84], [0.7, 7.19, 29.85], [9.6, 11.29, 29.43], [1.23, 9.54, 29.55], [11.98, 11.94, 29.13], [12.34, 9.12, 29.15], [3.11, 1.94, 29.21], [0.93, 12.17, 29.17], [3.23, 13.18, 28.6], [0.79, 0.88, 28.63], [5.68, 12.92, 28.45], [11.94, 1.07, 28.38], [12.1, 3.57, 28.17], [1.05, 3.32, 28.36], [2.85, 10.78, 28.19], [2.75, 8.18, 27.81], [8.02, 12.55, 27.9], [0.37, 8.18, 27.61], [10.44, 12.9, 27.47], [11.0, 10.5, 27.43], [0.06, 10.64, 27.68], [4.75, 1.3, 27.26], [12.76, 12.89, 26.78], [2.29, 1.78, 27.01], [2.59, 11.48, 24.85], [13.45, 1.86, 26.54], [4.24, 12.07, 26.58], [13.44, 4.25, 26.26], [4.16, 9.72, 26.29], [9.18, 11.54, 25.98], [1.68, 9.45, 26.06], [8.69, 0.41, 26.06], [13.19, 6.69, 26.0], [11.15, 0.85, 25.69], [11.52, 11.37, 24.9], [12.65, 9.23, 25.84], [0.27, 11.26, 25.43], [10.24, 9.43, 25.49], [3.32, 0.3, 25.5], [1.64, 12.59, 26.84], [1.67, 2.3, 24.8], [11.16, 7.74, 36.35], [8.75, 8.34, 36.2], [8.82, 5.6, 36.2], [6.39, 8.76, 36.19], [11.24, 5.41, 36.15], [6.56, 11.04, 35.75], [11.05, 3.06, 35.87], [8.41, 2.75, 35.48], [2.35, 4.52, 35.46], [2.14, 7.04, 35.48], [6.41, 13.54, 35.46], [4.64, 7.35, 35.31], [4.73, 4.85, 35.07], [6.03, 2.5, 35.23], [7.11, 4.66, 34.77], [3.67, 2.6, 34.79], [9.93, 6.85, 34.49], [7.2, 7.03, 34.87], [9.73, 4.42, 34.25], [7.93, 9.51, 34.23], [12.03, 5.14, 33.84], [5.57, 9.13, 33.85], [9.92, 1.95, 33.89], [0.93, 5.42, 33.86], [3.28, 6.34, 33.48], [7.58, 1.05, 33.54], [5.77, 6.12, 33.14], [5.08, 1.09, 33.3], [5.42, 3.58, 33.11], [7.97, 3.4, 32.9], [2.86, 3.99, 32.94], [9.53, 8.32, 32.66], [8.16, 5.9, 32.81], [7.12, 8.14, 32.32], [10.48, 5.96, 32.27], [10.83, 3.47, 32.23], [6.78, 10.66, 32.26], [4.55, 7.88, 31.91], [13.06, 6.27, 31.89], [8.95, 1.61, 31.55], [1.86, 5.73, 31.54], [6.49, 1.97, 31.49], [4.3, 5.36, 31.45], [6.58, 4.35, 31.08], [4.21, 3.01, 31.08], [8.46, 9.6, 30.84], [9.11, 4.54, 30.84], [8.79, 7.07, 30.71], [6.25, 6.75, 30.59], [11.32, 7.39, 30.59], [11.48, 4.83, 30.3], [6.05, 9.26, 30.42], [7.13, 11.49, 29.9], [10.49, 2.58, 29.93], [3.34, 6.95, 29.87], [7.46, 0.43, 29.85], [2.78, 4.61, 29.55], [8.02, 2.83, 29.49], [5.22, 5.15, 29.12], [5.66, 2.32, 29.27], [9.9, 8.81, 29.06], [7.7, 5.39, 29.12], [9.84, 6.43, 28.56], [7.62, 7.89, 28.73], [12.43, 6.22, 28.53], [5.14, 7.85, 28.49], [5.46, 10.37, 28.32], [8.15, 10.06, 27.77], [9.68, 4.08, 28.15], [9.64, 1.64, 27.9], [1.24, 5.87, 27.78], [7.17, 1.42, 27.58], [3.57, 5.94, 27.57], [3.99, 3.53, 27.77], [6.6, 3.76, 27.57], [11.17, 7.93, 27.22], [6.63, 6.25, 27.15], [8.71, 7.87, 26.42], [9.05, 5.49, 26.16], [6.42, 8.72, 26.58], [11.28, 5.43, 26.62], [6.41, 11.16, 26.24], [10.99, 3.25, 25.86], [2.33, 4.39, 26.11], [8.51, 2.94, 26.18], [2.16, 6.87, 25.48], [6.25, 13.5, 25.98], [4.58, 7.34, 26.02], [4.85, 4.84, 25.91], [6.27, 2.39, 25.06], [7.08, 4.64, 25.42], [3.92, 2.65, 25.49], [10.93, 7.18, 24.91], [6.93, 6.94, 24.82], [7.84, 9.76, 24.97]], "largest_force_eV_per_A": 0.031}, "notes_on_the_results": {"warnings": ["The joined cell has rearranged, moving an atom of Cu in Cu₁₅Si₄ by 2.5 Å, and another search could end elsewhere."]}, "run_times": ["structure search with the learned potential PET-MAD and D3 (298 atoms): 1,287 s on 16 vCPUs (AMD EPYC).", "r²SCAN+rVV10 potentials and edges of a bulk crystal in our DFT code (2 atoms): 5 s on 16 vCPUs (AMD EPYC).", "HSE06 band edges of a bulk crystal in our DFT code (2 atoms): 8 s on 16 vCPUs (AMD EPYC).", "r²SCAN+rVV10 relaxation of a slab in our DFT code, 3 runs (298 atoms): 707 to 1,397 s each on 60 vCPUs (AMD EPYC, Intel Xeon).", "r²SCAN+rVV10 single point of a slab in our DFT code, 3 runs (298 atoms): 349 to 587 s each on 60 vCPUs (Intel Xeon).", "r²SCAN+rVV10 relaxation of a slab in our DFT code, 4 runs (108 to 190 atoms): 93 to 559 s each on 16 vCPUs (AMD EPYC, Intel Xeon).", "r²SCAN+rVV10 single point of a slab in our DFT code, 4 runs (108 to 190 atoms): 66 to 302 s each on 16 vCPUs (AMD EPYC, Intel Xeon).", "r²SCAN+rVV10 relaxation of a slab in our DFT code, with no result as it stopped with an error, 6 runs: 444 to 623 s each on 16 vCPUs (AMD EPYC, Intel Xeon).", "r²SCAN+rVV10 single point of a slab in our DFT code, with no result as it stopped with an error, 6 runs: 457 to 784 s each on 16 vCPUs (AMD EPYC)."]}